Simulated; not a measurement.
{"formula": "Zr2Ir5Sn", "space_group": "Pbam", "property": "plasma frequency and Fermi velocity", "method": {"name": "r²SCAN", "program": "The DFT code and BoltzTraP2 26.3.1", "known_error": "In our tests on 28 metals, its plasma frequencies missed the measured ones by 13% in the median and were mostly too high, most of all in the magnets Fe and FeSn, at 1.7 and 2.6 times the measured."}, "notes": ["BoltzTraP2 interpolated the bands from 360 irreducible k-points. The sums over the Fermi surface are at 300 K, without spin–orbit coupling. The plasma frequency is Drude's, unscreened. All electrons are taken to have one mean free path λ, which isn't calculated. Correlations that make electrons heavier are left out."], "structure": {"cell": {"a": 5.651, "b": 11.225, "c": 4.102}, "sites": [["Zr", "4g", 0.2012, 0.138, 0], ["Ir", "2b", 0, 0, 0.5], ["Ir", "4g", 0.2205, 0.3799, 0], ["Ir", "4h", 0.0387, 0.7517, 0.5], ["Sn", "2d", 0, 0.5, 0.5]], "relaxed_in": "r²SCAN", "starting_structure": "a guess, made by putting other elements into another crystal's structure, and relaxing or resizing it with learned potentials"}, "values": {"plasma_frequency_eV": 2.59, "rms_fermi_velocity_1e5_m_per_s": 3.51, "resistivity_times_mean_free_path_1e-16_ohm_m2": 27.3, "lowest_plasma_frequency_eV": 1.77, "highest_plasma_frequency_eV": 3.13, "resistivity_times_mean_free_path_along_best_axis_1e-16_ohm_m2": 19.3, "resistivity_times_mean_free_path_along_worst_axis_1e-16_ohm_m2": 56.4}, "ground_state": {"method": "r²SCAN", "program": "dft", "energy_above_hull_meV_per_atom": 0, "magnetic_order": "none"}, "notes_on_the_results": {"notes": ["The plasma frequency is 3.13 eV along c, 2.68 along a and 1.77 along b, with a root mean square of 2.59. On their own k-mesh, these sums have 0.34 states per eV and atom at the Fermi level.", "The resistivity times λ is 19.3 × 10⁻¹⁶ Ω m² along c, 24.8 along a and 56.4 along b, with a harmonic mean of 27.3."]}, "run_times": {"this_property": ["r²SCAN single point with band energies, 5 runs (16 atoms, 180 k-points): from 14 s (bands at 64 k-points) to 40 s (bands at 320 k-points) on 16 vCPUs, summing to 2.3 min.", "BoltzTraP2, band interpolation and Boltzmann transport, 3 runs (16 atoms): from 3 s (7 bands, 64 irreducible k-points) to 3 s (8 bands, 360 irreducible k-points) on 4 vCPUs (AMD EPYC), summing to 9 s.", "Together these used 37 vCPU-minutes."]}}